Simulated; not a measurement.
{"subject": "a clean grain boundary", "material": "RuAl (CsCl type)", "boundary": "Σ27 (115)[1-10] symmetric tilt boundary", "method": "Plane-wave PAW DFT in our DFT code, at 0 K, without vibrations or spin–orbit coupling. The cell is a periodic bicrystal of 84 atoms, with two equivalent boundaries about 12 Å apart. r²SCAN relaxed its atoms (to 0.01 eV/Å, from a shaken start in place of the program's test for saddles) and its third vector, with the other two held at r²SCAN's bulk lattice. The boundary's energy is the bicrystal's excess over the perfect crystal, on the same k-points in the plane. The work of separation is the energy to part one boundary into two faces in the same repeat, so it has no plastic work and no larger reconstruction. The faces are as the cut leaves them, and may keep part of the boundary. r²SCAN relaxed the faces on a coarser mesh, and their energy is on the bicrystal's. The values in PBEsol and RPBE are single points on r²SCAN's structures, scaled evenly to each method's own bulk volume. The bicrystal's mesh has 72 k-points, a Gaussian smearing of 0.15 eV is extrapolated to none, and the smooth cutoff's middle is 450 eV in r²SCAN, 450 eV in PBEsol and 450 eV in RPBE. The search for lower electronic states was on for these energies.", "search": "Potentials only proposed the structures. 370 trials, many with annealing, varied the grains' slide and the boundary's number of atoms, in repeats of up to 2 coincidence cells, at the crystal's own composition. Most ran on the learned potential NEP89, and the learned potential PET-MAD ranked the best. The first two searches, which were independent, ended on the same energy. r²SCAN relaxed 6 candidates, and this is the lowest that ended soundly, or the simplest within 0.003 J/m² plus 0.7% of it. The cut is the weakest that the potential found among 87 flat and wavy ones, with the two weakest compared in r²SCAN.", "lab_check": "Our energies of conducting compounds' boundaries have no lab check, as we found no usable measurement.", "our_tests": "These are of samples from all our crystals. Of 62 boundaries searched again, about three times as long and from other seeds, 4 fell by 3 to 5% in energy and no other by over 1%. In 30, grains 1.7 times as thick changed the energy by 1.3% on average (at most 6.5%), and the excess volume by 0.03 Å (10% of its mean). Relaxing 13 again, with no symmetry and the program's own tolerances and test for saddles, left 12 within 0.5%, while one grain of the other transformed. On six, VASP's r²SCAN was within 3% of our DFT code's in the work of separation, and in the energy within 4%, or 0.003 J/m² for a twin of 0.02.", "doubts": ["Its work of separation is an upper bound, as a larger repeat or a further search may find a weaker cut."], "geometry": {"relation": "The upper grain is the lower one turned by 180° about the boundary's normal.", "disorientation_deg": 31.6, "lower_grain's_directions": {"x": "[1-10]", "y": "[55-2]"}, "r²SCAN_lattice_constants_A": [2.983, 2.983, 2.983], "in_series": ["symmetric tilt about [1-10], at 31.6° (the tilt angle, which is 0° on (001))"]}, "boundary_energy_J_m2": {"r²SCAN": 1.733, "PBEsol": 1.74, "RPBE": 1.543}, "work_of_separation_J_m2": {"r²SCAN": 3.65, "PBEsol": 3.95, "RPBE": 3.16}, "agreement": "The methods agree on the sign of the boundary's energy, and span 11% of r²SCAN's value. The methods agree on the sign of the work of separation, and span 22% of r²SCAN's value.", "r²SCAN_form": {"about": "A bond joins unlike atoms within 3.23 Å, so any between like atoms go uncounted. An atom is disturbed if its nearest shells, of twelve or more atoms, lie, as a root mean square, over a tenth of the shortest bond from their places in either grain. A hole's radius is the distance from its middle to the nearest nucleus. Counts are for one boundary.", "excess_volume_A3_per_A2": 0.25, "repeat_in_coincidence_cells": 1, "repeat's_area_A2": 46.2, "the_boundary's_plane_is": "no mirror or glide plane", "disturbed_atoms_per_nm2": 38.9, "net_bonds_missing_per_nm2": 8.7, "bonds_cut_in_separation_per_nm2": 36.8, "shortest_distances_A": {"bicrystal": {"Al–Al": 2.65, "Al–Ru": 2.37, "Ru–Ru": 2.5}, "bulk": {"Al–Al": 2.98, "Al–Ru": 2.58, "Ru–Ru": 2.98}}, "roomiest_hole's_radius_A": {"bicrystal": 1.99, "bulk": 1.67}}, "r²SCAN_sites": {"about": "The 12 most disturbed of the boundary's unlike sites, and then the bulk's.", "columns": ["element", "height_over_the_boundary_A", "in_each_repeat", "bonds", "shortest_bond_A", "mean_bond_A", "voronoi_volume_A3", "bader_charge_e", "moment_muB"], "rows": [["Al", -0.73, 1, 7, 2.44, 2.49, 12.5, 2.05, 0.0], ["Al", 0.75, 1, 7, 2.37, 2.45, 11.9, 2.1, 0.0], ["Ru", -0.73, 1, 8, 2.45, 2.78, 16.4, -1.27, -0.01], ["Ru", 0.59, 1, 7, 2.5, 2.54, 13.5, -2.33, 0.02], ["Ru", -0.51, 1, 7, 2.46, 2.51, 12.8, -2.29, 0.3], ["Ru", 0.84, 1, 8, 2.44, 2.71, 15.6, -1.43, 0.0], ["Ru", -0.7, 1, 8, 2.43, 2.59, 13.6, -2.29, 0.02], ["Al", 0.86, 1, 8, 2.53, 2.62, 13.6, 2.05, 0.0], ["Al", 1.08, 1, 8, 2.5, 2.7, 15.2, 1.83, 0.0], ["Al", -1.04, 1, 8, 2.46, 2.66, 14.5, 1.97, 0.0], ["Ru", -2.01, 1, 7, 2.48, 2.53, 13.4, -2.23, 0.05], ["Ru", 1.97, 1, 7, 2.48, 2.53, 13.1, -2.08, 0.34], ["Ru", "bulk", null, 8, 2.58, 2.58, 13.3, -2.12, 0.0], ["Al", "bulk", null, 8, 2.58, 2.58, 13.3, 2.12, 0.0]]}, "r²SCAN_other_forms": [{"repeat_in_coincidence_cells": 2, "boundary_energy_J_m2": 1.78, "excess_volume_A3_per_A2": 0.35}, {"repeat_in_coincidence_cells": 2, "boundary_energy_J_m2": 1.828, "excess_volume_A3_per_A2": 0.3}], "r²SCAN_structure": {"about": "The relaxed bicrystal, in Cartesian Å. One boundary lies at z = 12.30, and the other at about 0.", "cell": [[4.219, 0.0, 0.0], [-2.109, 10.96, 0.0], [0.0, 0.0, 24.607]], "atoms": ["Ru 3.16 4.74 0.59", "Al 1.05 9.34 0.75", "Ru 1.05 6.90 0.84", "Al 1.05 0.40 0.86", "Al 3.16 2.28 1.08", "Ru -1.05 8.89 1.97", "Al 1.05 4.46 1.99", "Ru 3.16 0.06 2.41", "Al -1.05 6.44 2.51", "Ru 1.05 2.04 2.80", "Al 1.05 8.49 3.29", "Ru 3.16 3.98 3.35", "Al -1.05 10.60 3.84", "Ru 1.05 6.06 3.99", "Al 3.16 1.63 4.35", "Ru -1.05 8.08 4.64", "Al 1.05 3.65 4.86", "Ru 1.05 10.13 5.24", "Al -1.05 5.66 5.43", "Ru 1.05 1.23 5.76", "Al 1.05 7.69 6.06", "Ru 3.16 3.26 6.30", "Al -1.05 9.74 6.64", "Ru 1.05 5.28 6.87", "Al 3.16 0.81 7.20", "Ru -1.05 7.34 7.51", "Al 1.05 2.83 7.72", "Ru 1.05 9.31 8.11", "Al 3.16 4.90 8.30", "Ru 1.05 0.35 8.64", "Al 1.05 6.93 8.92", "Ru 3.16 2.48 9.15", "Al -1.05 8.94 9.69", "Ru 1.05 4.47 9.70", "Al 1.05 10.84 10.11", "Ru -1.05 6.54 10.29", "Al 1.05 2.06 10.44", "Al 3.16 4.19 11.26", "Ru 1.05 8.48 11.57", "Al 1.05 6.03 11.57", "Ru -1.05 10.63 11.60", "Ru 3.16 1.79 11.80", "Ru -1.05 6.22 12.90", "Al 1.05 1.62 13.05", "Ru 1.05 4.06 13.15", "Al 1.05 10.56 13.17", "Al -1.05 8.68 13.39", "Ru 3.16 2.07 14.28", "Al 1.05 6.50 14.29", "Ru -1.05 10.90 14.72", "Al 3.16 4.52 14.81", "Ru 1.05 8.92 15.10", "Al 1.05 2.47 15.59", "Ru -1.05 6.98 15.66", "Al 3.16 0.36 16.14", "Ru 1.05 4.90 16.29", "Al -1.05 9.33 16.66", "Ru 3.16 2.88 16.94", "Al 1.05 7.31 17.16", "Ru 1.05 0.83 17.55", "Al 3.16 5.30 17.73", "Ru 1.05 9.73 18.06", "Al 1.05 3.27 18.36", "Ru -1.05 7.70 18.61", "Al 3.16 1.22 18.94", "Ru 1.05 5.68 19.18", "Al -1.05 10.15 19.51", "Ru 3.16 3.62 19.82", "Al 1.05 8.13 20.02", "Ru 1.05 1.65 20.42", "Al -1.05 6.06 20.60", "Ru 1.05 10.61 20.94", "Al 1.05 4.03 21.23", "Ru -1.05 8.48 21.45", "Al 3.16 2.02 21.99", "Ru 1.05 6.49 22.01", "Al 1.05 0.12 22.41", "Ru 3.16 4.42 22.60", "Al 1.05 8.90 22.75", "Al -1.05 6.77 23.56", "Ru 1.05 2.48 23.87", "Al 1.05 4.93 23.88", "Ru 3.16 0.33 23.91", "Ru -1.05 9.17 24.10"]}, "notes_on_the_results": {"doubts": ["In r²SCAN the bicrystal is spin-polarised.", "In r²SCAN, PBEsol and RPBE the cleaved cell is spin-polarised."]}, "run_times": ["search for the boundary's low forms, on the learned potential NEP89 (in LAMMPS) and the learned potential PET-MAD, 2 runs: 495 to 620 s each on 16 vCPUs (AMD EPYC).", "r²SCAN relaxation of the bulk, in our DFT code (2 atoms): 21 s on 16 vCPUs (AMD EPYC).", "r²SCAN relaxation of one form of the boundary, with single points of it and of the perfect crystal, in our DFT code, 3 runs (84 atoms): 246 to 381 s each on 16 vCPUs (AMD EPYC).", "r²SCAN relaxation of one form of the boundary, with single points of it and of the perfect crystal, in our DFT code, 3 runs (164 to 172 atoms): 295 to 489 s each on 32 vCPUs (AMD EPYC, Intel Xeon).", "r²SCAN single points of the bicrystal and the perfect crystal, in our DFT code (84 atoms): 2,181 s on 16 vCPUs (AMD EPYC).", "search for the weakest cut, on the learned potential PET-MAD (84 atoms): 83 s on 16 vCPUs (AMD EPYC).", "r²SCAN relaxation and single point of the cleaved cell, in our DFT code, 2 runs (84 atoms): 4,193 to 4,933 s each on 16 vCPUs (AMD EPYC).", "PBEsol relaxation of the bulk, in our DFT code (2 atoms): 11 s on 16 vCPUs (AMD EPYC).", "PBEsol single points of the bicrystal and the perfect crystal, in our DFT code (84 atoms): 641 s on 16 vCPUs (AMD EPYC).", "PBEsol single point of the cleaved cell, in our DFT code (84 atoms): 630 s on 16 vCPUs (AMD EPYC).", "RPBE relaxation of the bulk, in our DFT code (2 atoms): 16 s on 16 vCPUs (AMD EPYC).", "RPBE single points of the bicrystal and the perfect crystal, in our DFT code (42 atoms): 492 s on 16 vCPUs (Intel Xeon).", "RPBE single point of the cleaved cell, in our DFT code (84 atoms): 935 s on 16 vCPUs (AMD EPYC).", "r²SCAN single points of the bicrystal and the perfect crystal, in our DFT code, 2 runs (164 atoms): 2,856 to 3,775 s each on 32 vCPUs (AMD EPYC)."]}